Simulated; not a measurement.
{"material": "P6₃mc BeO(10-10) on P4₂/mnm MnO₂(101)", "family": "junctions of semiconductors and insulators", "design": {"substrate": "MnO2", "film": "BeO", "fit": 1}, "method": "One abrupt interface between two stoichiometric slabs in vacuum, at 0 K, with the film strained to the substrate. Indices are on the axes of each space group's standard setting. Each crystal was relaxed beforehand in r²SCAN+rVV10 in VASP. The learned potential PET-MAD ranked its faces and endings, and with D3 chose the arrangement, and but for magnetic metals and some other magnets set the film's thinning and inner displacements and each slab's far face, which DFT holds as they are. r²SCAN+rVV10 in our DFT code (PAW, 480 eV, dipole correction) relaxed up to 6 Å on each side of the interface, and the same atoms of each slab alone, for up to three pairs of endings. The values are those of the pair with the highest work of separation less the cost of its two cuts, which is the potential's less what the bare slabs gain in DFT. Band edges are those of the unstrained bulk crystals in HSE06, plus any spin–orbit shift from r²SCAN in VASP, lined up by the atoms' potentials in each slab's middle, and followed to the interface along any field there.", "check_against_measurements": {"summary": "The valence offsets were compared with published measurements on 103 pairs, whatever face was measured, and the conduction offsets on 40, many of them derived from measured gaps. They were 0.91 and 0.93 eV off (root mean square). Half of the valence offsets were within 0.38 eV, but 19 missed by over 1 eV, and the worst by 3.9 eV. Sorted afterwards, those with a face that is said to be made neutral by a partly filled plane, or with a warning of a field, did no better than predicting no change, and those with a gap of over 6 eV were about 1.2 eV off. The work and the dipole are unchecked. About a fifth of the library was added after this comparison: most of its magnets, ordered alloys and semimetals, every crystal of over 24 atoms, and those with Pr, Nd or a noble gas.", "properties": {"valence offset": {"bar": "missed, with a mean error in a change of 0.92 eV, against a bar of 0.35 and 1.76 for predicting no change", "least_change_taken_as_resolved": "0.95 eV"}, "conduction offset": {"bar": "missed, with a mean error in a change of 0.70 eV, against a bar of 0.35 and 1.42 for predicting no change", "least_change_taken_as_resolved": "0.95 eV"}}}, "warnings": ["HSE06 can miss a magnet's gap by over 1 eV. It makes those of iron(III)'s and chromium(III)'s oxides too wide, and those of manganese(II)'s compounds too narrow.", "Nothing tests how far the two crystals would react in time, or whether this interface could be grown. Other faces, endings or oxygen contents can give very different values."], "substrate": {"formula": "MnO2", "space_group": "P4_2/mnm", "lattice_lengths_A": [4.381, 4.381, 2.862], "face": "(101)", "cells_in_the_ending": 1, "outer_planes_before_relaxing": "O₂, Mn₂ at 0.7 Å, O₂ at 1.5 Å, O₂ at 2.4 Å", "on_the_relaxed_bare_face": "each element's outermost atom lies at a depth of 0.0 Å for O and 0.8 Å for Mn", "space_group_note": "The group is that without the spins. The cell was relaxed in a magnetic order of lower symmetry.", "hse06_gap_eV": 1.77, "r2scan_rvv10_gap_without_spin_orbit_coupling_eV": 0.38, "spin_orbit_coupling_included": false, "bare_ionisation_energy_eV": 7.89, "bare_electron_affinity_eV": 6.12}, "film": {"formula": "BeO", "space_group": "P6_3mc", "lattice_lengths_A": [2.689, 2.689, 4.366], "face": "(10-10)", "cells_in_the_ending": 1, "outer_planes_before_relaxing": "BeO, BeO at 0.8 Å, BeO at 2.3 Å", "on_the_relaxed_bare_face": "each element's outermost atom lies at a depth of 0.0 Å for O and 0.2 Å for Be", "note": "The lattice lengths are the unstrained crystal's, and the bare levels the strained film's.", "hse06_gap_eV": 9.59, "r2scan_rvv10_gap_without_spin_orbit_coupling_eV": 8.51, "spin_orbit_coupling_included": false, "bare_ionisation_energy_eV": 8.48, "bare_electron_affinity_eV": -1.11}, "fit": "2 cells of BeO(10-10) on 1 of MnO₂(101), with [0001] along [010], in 22.9 Å² and 110 atoms; the film is strained by +0.3% and −2.7% in the plane and +0.7% along its normal", "values": {"valence_offset_eV": -0.57, "conduction_offset_eV": 7.25, "work_of_separation_J_per_m2": 2.03, "shortest_distance_across_A": 1.6, "interface_dipole_eV": 0.02, "alignment": "straddling (type I), with the lower conduction edge in MnO₂ and the higher valence edge in MnO₂"}, "standard_errors": {}, "definitions": {"valence_offset_eV": "The film's valence edge less the substrate's.", "conduction_offset_eV": "The film's conduction edge less the substrate's.", "work_of_separation_J_per_m2": "The energy to part the interface into two relaxed slabs, with the film still strained.", "shortest_distance_across_A": "The shortest distance between an atom of the substrate and one of the film.", "interface_dipole_eV": "How far joining raises the film's levels against the substrate's, from where a common vacuum level puts them."}, "search": ["the learned potential PET-MAD, with D3's dispersion, relaxed 32 placings, and has a work of separation of 1.96 J/m² for this one", "MnO₂ ends, before relaxing and in one cell of its face, in O₂, Mn₂ at 0.7 Å, O₂ at 1.5 Å, O₂ at 2.4 Å", "BeO ends, before relaxing and in one cell of its face, in BeO, BeO at 0.8 Å, BeO at 2.3 Å", "the potential has no spin, and was given Ge in place of Mn"], "other_endings": [], "bonding": "shortest distance across 1.60 Å (Be–O, the film's atom first); contacts within 1.17 times their covalent radii and 0.7 Å of both atoms' shortest: Be–O 8.7 per nm² at 1.60–1.67 Å, O–Mn 8.7 per nm² at 2.19–2.34 Å", "magnetism": ["bulk MnO₂ is antiferromagnetic, with 2.7 µB on Mn, which came lowest from 7 collinear starts in VASP's r²SCAN before it was relaxed, by 5 meV for each magnetic atom; longer and non-collinear orders weren't tried, and the real crystal's may differ", "in our DFT code's spheres, which differ from VASP's, its magnetic atoms nearest the interface have 2.4 µB on Mn, against 2.2 µB on Mn at the bare face; inside the slab they have 2.4 µB on Mn", "MnO₂'s cells are counted as magnetic ones, and its slab's moments needn't cancel", "with spins started as in the bulk, the joined cell has 0.0 µB, and its parts 0.0"], "moments_of_the_structures_atoms_bohr_magnetons": [-0.03, 0.03, 2.21, -2.21, -0.1, 0.1, -0.01, 0.01, 2.39, -2.39, -0.03, 0.03, -0.06, 0.06, 2.39, -2.39, -0.05, 0.05, -0.04, 0.04, 2.4, -2.4, -0.05, 0.05, -0.05, 0.05, 2.4, -2.4, -0.05, 0.05, -0.05, 0.05, 2.4, -2.4, -0.05, 0.05, -0.05, 0.05, 2.4, -2.4, -0.05, 0.05, -0.05, 0.05, 2.38, -2.38, -0.01, 0.03, -0.03, 0.04, 2.36, -2.36, -0.01, -0.01, -0.0, 0.0, 0.0, 0.0, 0.0, -0.0, 0.0, -0.0, -0.0, 0.0, -0.0, 0.0, 0.0, 0.0, -0.0, 0.0, -0.0, 0.0, 0.0, -0.0, -0.0, 0.0, 0.0, -0.0, 0.0, -0.0, 0.0, 0.02, -0.0, 0.0, -0.0, 0.0, 0.0, -0.0, 0.0, -0.0, -0.0, 0.0, -0.0, -0.0, -0.0, -0.0, -0.0, 0.0, 0.0, -0.0, -0.0, 0.0, 0.0, -0.0, -0.0, 0.0, -0.0, 0.0, -0.0, -0.01], "structure": {"cell_A": [[4.381, 0.0, 0.0], [0.0, 5.233, 0.0], [0.0, 0.0, 50.4]], "symbols": "O O Mn Mn O O O O Mn Mn O O O O Mn Mn O O O O Mn Mn O O O O Mn Mn O O O O Mn Mn O O O O Mn Mn O O O O Mn Mn O O O O Mn Mn O O Be O Be O Be O Be O Be O Be O Be O Be O Be O Be O Be O Be O Be O Be O Be O Be O Be O Be O Be O Be O Be O Be O Be O Be O Be O Be O Be O Be O", "substrate_atoms": 54, "positions_from_the_learned_potential_A": [[2.94, 0.72, 6.7], [3.63, 3.34, 6.7], [4.07, 1.87, 7.56], [2.5, 4.49, 7.56], [1.39, 3.19, 8.23], [0.8, 0.57, 8.23], [3.08, 4.58, 9.28], [3.49, 1.97, 9.28], [0.04, 0.49, 9.96], [2.15, 3.1, 9.96], [1.32, 1.61, 10.71], [0.87, 4.23, 10.71], [3.04, 3.03, 11.64], [3.53, 0.42, 11.64], [0.0, 4.16, 12.38], [2.19, 1.54, 12.38], [1.33, 0.04, 13.11], [0.86, 2.66, 13.11], [3.05, 1.48, 14.05], [3.52, 4.1, 14.05], [0.0, 2.6, 14.78], [2.19, 5.21, 14.78], [1.33, 3.71, 15.51], [0.86, 1.1, 15.51], [3.05, 5.15, 16.44], [3.52, 2.53, 16.44], [0.0, 1.03, 17.17], [2.19, 3.65, 17.17], [1.33, 2.15, 17.9], [0.86, 4.76, 17.9], [3.05, 3.58, 18.84], [3.52, 0.96, 18.84], [0.0, 4.7, 19.57], [2.19, 2.08, 19.57], [1.33, 0.58, 20.3], [0.86, 3.2, 20.3], [3.05, 2.02, 21.24], [3.52, 4.63, 21.24], [0.0, 3.13, 21.97], [2.19, 0.52, 21.97], [1.35, 4.25, 22.7], [0.84, 1.63, 22.7], [3.03, 0.46, 23.65], [3.54, 3.08, 23.65], [0.0, 1.56, 24.37], [2.19, 4.19, 24.38], [1.37, 2.67, 25.07], [0.83, 0.06, 25.1], [3.06, 4.11, 26.09], [3.54, 1.52, 26.09], [4.38, 5.2, 26.81], [2.15, 2.55, 26.75], [1.36, 1.05, 27.48], [0.92, 3.69, 27.45], [2.79, 4.53, 43.46], [1.31, 4.53, 43.7], [0.76, 3.22, 43.04], [3.48, 3.22, 42.96], [2.92, 3.22, 41.34], [1.3, 3.22, 41.38], [0.76, 4.52, 40.61], [3.49, 4.52, 40.59], [2.94, 4.52, 39.04], [1.29, 4.52, 39.05], [0.75, 3.22, 38.26], [3.48, 3.21, 38.25], [2.94, 3.22, 36.7], [1.29, 3.22, 36.71], [0.75, 4.53, 35.91], [3.48, 4.52, 35.9], [2.94, 4.52, 34.35], [1.29, 4.52, 34.37], [0.75, 3.22, 33.57], [3.48, 3.21, 33.56], [2.94, 3.21, 32.0], [1.29, 3.23, 32.05], [0.74, 1.93, 31.28], [3.48, 1.88, 31.2], [2.93, 4.47, 29.58], [1.31, 4.59, 29.74], [0.62, 3.3, 28.97], [3.38, 3.12, 28.85], [2.79, 1.91, 43.46], [1.31, 1.91, 43.7], [0.76, 0.6, 43.04], [3.48, 0.6, 42.96], [2.92, 0.6, 41.34], [1.3, 0.6, 41.38], [0.76, 1.91, 40.61], [3.49, 1.91, 40.59], [2.94, 1.91, 39.04], [1.29, 1.91, 39.05], [0.75, 0.6, 38.26], [3.48, 0.6, 38.25], [2.94, 0.6, 36.7], [1.29, 0.6, 36.71], [0.75, 1.91, 35.91], [3.48, 1.91, 35.9], [2.94, 1.91, 34.35], [1.29, 1.91, 34.37], [0.75, 0.6, 33.57], [3.48, 0.6, 33.56], [2.94, 0.58, 32.0], [1.29, 0.61, 32.05], [0.75, 4.55, 31.25], [3.49, 4.51, 31.19], [2.92, 1.88, 29.65], [1.28, 1.99, 29.76], [0.84, 0.71, 29.0], [3.63, 0.45, 28.71]], "relaxed_positions_A": [[2.94, 0.72, 6.7], [3.63, 3.34, 6.7], [4.07, 1.87, 7.56], [2.5, 4.49, 7.56], [1.39, 3.19, 8.23], [0.8, 0.57, 8.23], [3.08, 4.58, 9.28], [3.49, 1.97, 9.28], [0.04, 0.49, 9.96], [2.15, 3.1, 9.96], [1.32, 1.61, 10.71], [0.87, 4.23, 10.71], [3.04, 3.03, 11.64], [3.53, 0.42, 11.64], [0.0, 4.16, 12.38], [2.19, 1.54, 12.38], [1.33, 0.04, 13.11], [0.86, 2.66, 13.11], [3.05, 1.48, 14.05], [3.52, 4.1, 14.05], [0.0, 2.6, 14.78], [2.19, 5.21, 14.78], [1.33, 3.71, 15.51], [0.86, 1.1, 15.51], [3.05, 5.15, 16.44], [3.52, 2.53, 16.44], [0.0, 1.03, 17.17], [2.19, 3.65, 17.17], [1.33, 2.15, 17.9], [0.86, 4.76, 17.9], [3.05, 3.58, 18.84], [3.52, 0.96, 18.84], [0.0, 4.7, 19.57], [2.19, 2.08, 19.57], [1.33, 0.58, 20.3], [0.86, 3.2, 20.3], [3.05, 2.02, 21.24], [3.52, 4.63, 21.24], [0.0, 3.13, 21.97], [2.19, 0.52, 21.97], [1.35, 4.24, 22.7], [0.85, 1.63, 22.7], [3.04, 0.46, 23.64], [3.56, 3.08, 23.65], [0.0, 1.56, 24.37], [2.21, 4.18, 24.38], [1.41, 2.64, 25.09], [0.82, 0.03, 25.08], [3.04, 4.14, 26.04], [3.57, 1.52, 26.04], [4.41, 5.26, 26.75], [2.21, 2.64, 26.76], [1.34, 1.08, 27.43], [0.91, 3.72, 27.38], [2.77, 4.52, 43.43], [1.29, 4.52, 43.67], [0.74, 3.21, 43.0], [3.46, 3.21, 42.93], [2.9, 3.21, 41.31], [1.28, 3.21, 41.35], [0.74, 4.52, 40.58], [3.47, 4.52, 40.56], [2.92, 4.52, 39.01], [1.27, 4.52, 39.02], [0.73, 3.21, 38.23], [3.46, 3.21, 38.21], [2.92, 3.21, 36.67], [1.27, 3.21, 36.68], [0.73, 4.52, 35.88], [3.46, 4.52, 35.87], [2.92, 4.52, 34.32], [1.27, 4.52, 34.33], [0.73, 3.21, 33.54], [3.46, 3.21, 33.53], [2.92, 3.2, 31.96], [1.27, 3.22, 32.01], [0.72, 1.92, 31.23], [3.46, 1.88, 31.16], [2.9, 4.47, 29.54], [1.28, 4.58, 29.68], [0.6, 3.29, 28.9], [3.34, 3.12, 28.76], [2.77, 1.9, 43.43], [1.29, 1.9, 43.67], [0.74, 0.59, 43.0], [3.46, 0.59, 42.93], [2.9, 0.59, 41.31], [1.28, 0.59, 41.35], [0.74, 1.9, 40.58], [3.47, 1.9, 40.56], [2.92, 1.9, 39.01], [1.27, 1.9, 39.02], [0.73, 0.59, 38.23], [3.46, 0.59, 38.21], [2.92, 0.59, 36.67], [1.27, 0.59, 36.68], [0.73, 1.9, 35.88], [3.46, 1.9, 35.87], [2.92, 1.9, 34.32], [1.27, 1.9, 34.33], [0.73, 0.59, 33.54], [3.46, 0.59, 33.53], [2.92, 0.58, 31.97], [1.27, 0.6, 32.0], [0.73, 4.53, 31.21], [3.46, 4.5, 31.15], [2.92, 1.85, 29.58], [1.26, 1.99, 29.7], [0.79, 0.7, 28.96], [3.59, 0.49, 28.73]], "largest_force_eV_per_A": 0.072}, "run_times": ["structure search with the learned potential PET-MAD and D3 (110 atoms): 236 s on 16 vCPUs (AMD EPYC).", "r²SCAN+rVV10 potentials and edges of a bulk crystal in our DFT code, 2 runs (4 to 6 atoms): 3 to 7 s each on 16 vCPUs (AMD EPYC).", "HSE06 band edges of a bulk crystal in our DFT code, 2 runs (4 to 6 atoms): 4 to 12 s each on 16 vCPUs (AMD EPYC).", "r²SCAN+rVV10 relaxation of a slab in our DFT code, 3 runs (54 to 110 atoms): 54 to 463 s each on 16 vCPUs (AMD EPYC, Intel Xeon).", "r²SCAN+rVV10 single point of a slab in our DFT code, 3 runs (54 to 110 atoms): 19 to 220 s each on 16 vCPUs (AMD EPYC, Intel Xeon)."]}